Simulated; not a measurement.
{"material": "C222₁ BaNb₂O₆(010) on Fm-3m BaF₂(110)", "family": "junctions of semiconductors and insulators", "design": {"substrate": "BaF2", "film": "BaNb2O6", "fit": 1}, "method": "One abrupt interface between two stoichiometric slabs in vacuum, at 0 K, with the film strained to the substrate. Indices are on the axes of each space group's standard setting. Each crystal was relaxed beforehand in r²SCAN+rVV10 in VASP. The learned potential PET-MAD ranked its faces and endings, and with D3 chose the arrangement, and but for magnetic metals and some other magnets set the film's thinning and inner displacements and each slab's far face, which DFT holds as they are. r²SCAN+rVV10 in our DFT code (PAW, 480 eV, dipole correction) relaxed up to 6 Å on each side of the interface, and the same atoms of each slab alone, for up to three pairs of endings. The values are those of the pair with the highest work of separation less the cost of its two cuts, which is the potential's less what the bare slabs gain in DFT. Band edges are those of the unstrained bulk crystals in HSE06, plus any spin–orbit shift from r²SCAN in VASP, lined up by the atoms' potentials in each slab's middle, and followed to the interface along any field there.", "check_against_measurements": {"summary": "The valence offsets were compared with published measurements on 103 pairs, whatever face was measured, and the conduction offsets on 40, many of them derived from measured gaps. They were 0.91 and 0.93 eV off (root mean square). Half of the valence offsets were within 0.38 eV, but 19 missed by over 1 eV, and the worst by 3.9 eV. Sorted afterwards, those with a face that is said to be made neutral by a partly filled plane, or with a warning of a field, did no better than predicting no change, and those with a gap of over 6 eV were about 1.2 eV off. The work and the dipole are unchecked. About a fifth of the library was added after this comparison: most of its magnets, ordered alloys and semimetals, every crystal of over 24 atoms, and those with Pr, Nd or a noble gas.", "properties": {"valence offset": {"bar": "missed, with a mean error in a change of 0.92 eV, against a bar of 0.35 and 1.76 for predicting no change", "least_change_taken_as_resolved": "0.95 eV"}, "conduction offset": {"bar": "missed, with a mean error in a change of 0.70 eV, against a bar of 0.35 and 1.42 for predicting no change", "least_change_taken_as_resolved": "0.95 eV"}}}, "known_limit": "Our DFT code often warns that a k-mesh, which is shifted off Γ, lacks the crystal's symmetry. For 107 bulk crystals with that warning, the HSE06 gaps were within 0.1 eV of VASP's. Its effect on the slabs is untested.", "warnings": ["Only those faces of BaNb₂O₆ that have small cells were tried, so it may have one of lower energy.", "Nothing tests how far the two crystals would react in time, or whether this interface could be grown. Other faces, endings or oxygen contents can give very different values."], "caution": "Some of these results are doubtful; see the notes after them.", "substrate": {"formula": "BaF2", "space_group": "Fm-3m", "lattice_lengths_A": [6.155, 6.155, 6.155], "face": "(110)", "cells_in_the_ending": 1, "outer_planes_before_relaxing": "BaF₂, BaF₂ at 2.2 Å", "on_the_relaxed_bare_face": "each element's outermost atom lies at a depth of 0.0 Å for F and 0.1 Å for Ba", "hse06_gap_eV": 8.84, "r2scan_rvv10_gap_without_spin_orbit_coupling_eV": 7.31, "spin_orbit_coupling_included": true, "bare_ionisation_energy_eV": 8.22, "bare_electron_affinity_eV": -0.61}, "film": {"formula": "BaNb2O6", "space_group": "C222_1", "lattice_lengths_A": [7.748, 12.237, 10.291], "face": "(010)", "cells_in_the_ending": 1, "outer_planes_before_relaxing": "O₂, BaO₂ at 0.9 Å, BaNb₄O₂ at 1.6 Å, O₂ at 2.0 Å (the cut goes through a plane of O₄, and leaves it partly filled, with O₂)", "on_the_relaxed_bare_face": "each element's outermost atom lies at a depth of 0.0 Å for O, 1.2 Å for Ba and 1.4 Å for Nb", "note": "The lattice lengths are the unstrained crystal's, and the bare levels the strained film's.", "hse06_gap_eV": 4.34, "r2scan_rvv10_gap_without_spin_orbit_coupling_eV": 3.36, "spin_orbit_coupling_included": true, "bare_ionisation_energy_eV": 7.85, "bare_electron_affinity_eV": 3.51}, "fit": "1 cell of BaNb₂O₆(010) on 3 of BaF₂(110), with [100] along [1-1-2], in 80.4 Å² and 189 atoms; the film is strained by +3.6% and −2.7% in the plane and −0.5% along its normal", "values": {"valence_offset_eV": 2.1, "conduction_offset_eV": -2.39, "work_of_separation_J_per_m2": 0.9, "shortest_distance_across_A": 2.11, "interface_dipole_eV": 1.73, "alignment": "straddling (type I), with the lower conduction edge in BaNb₂O₆ and the higher valence edge in BaNb₂O₆"}, "standard_errors": {}, "definitions": {"valence_offset_eV": "The film's valence edge less the substrate's.", "conduction_offset_eV": "The film's conduction edge less the substrate's.", "work_of_separation_J_per_m2": "The energy to part the interface into two relaxed slabs, with the film still strained.", "shortest_distance_across_A": "The shortest distance between an atom of the substrate and one of the film.", "interface_dipole_eV": "How far joining raises the film's levels against the substrate's, from where a common vacuum level puts them."}, "search": ["the learned potential PET-MAD, with D3's dispersion, relaxed 32 placings, and has a work of separation of 0.88 J/m² for this one", "BaF₂ ends, before relaxing and in one cell of its face, in BaF₂, BaF₂ at 2.2 Å", "BaNb₂O₆ ends, before relaxing and in one cell of its face, in O₂, BaO₂ at 0.9 Å, BaNb₄O₂ at 1.6 Å, O₂ at 2.0 Å (the cut goes through a plane of O₄, and leaves it partly filled, with O₂)", "BaNb₂O₆ is chiral, and the search may have laid it in either hand"], "other_endings": [], "bonding": "shortest distance across 2.11 Å (Nb–F, the film's atom first); contacts within 1.17 times their covalent radii and 0.7 Å of both atoms' shortest: Nb–F 1.2 per nm² at 2.11 Å, Ba–F 6.2 per nm² at 2.62–2.80 Å, O–Ba 13.7 per nm² at 2.72–3.23 Å, Nb–Ba 1.2 per nm² at 3.60 Å", "structure": {"cell_A": [[4.352, 6.155, 0.0], [-8.705, 6.155, 0.0], [0.0, 0.0, 50.4]], "symbols": "Ba F F Ba F F Ba F F Ba F F Ba F F Ba F F Ba F F Ba F F Ba F F Ba F F Ba F F Ba F F Ba F F Ba F F Ba F F Ba F F Ba F F Ba F F Ba F F Ba F F Ba F F Ba F F Ba F F Ba F F Ba F F Ba F F Ba F F O O Ba O O O O Ba Nb Nb Nb Nb O O O O O O O O O O O O Nb Nb Nb Nb Ba O O O O Ba O O O O Ba O O O O Ba Nb Nb Nb Nb O O O O O O O O O O O O Nb Nb Nb Nb Ba O O O O Ba O O O O Ba O O O O Ba Nb Nb Nb Nb O O O O O O O O O O O O Nb Nb Nb Nb Ba O O O O Ba O O", "substrate_atoms": 81, "positions_from_the_learned_potential_A": [[-4.35, 6.16, 6.79], [-2.18, 7.58, 6.72], [-6.53, 4.73, 6.71], [-2.18, 9.23, 8.77], [-4.35, 10.78, 8.85], [-4.35, 7.68, 8.85], [-4.35, 6.16, 11.05], [-2.18, 7.7, 11.01], [-2.18, 10.77, 11.01], [-2.18, 9.23, 13.21], [-4.35, 10.77, 13.21], [-4.35, 7.69, 13.21], [-4.35, 6.16, 15.39], [-2.18, 7.69, 15.39], [-6.53, 4.62, 15.39], [-2.18, 9.23, 17.56], [-4.35, 10.77, 17.56], [-4.35, 7.69, 17.56], [-4.3, 6.18, 19.72], [-2.12, 7.75, 19.74], [-6.47, 4.64, 19.78], [-2.06, 9.47, 21.96], [-4.23, 10.82, 21.95], [-4.12, 7.93, 21.72], [-3.95, 6.83, 23.98], [-1.4, 7.43, 24.97], [-5.37, 5.34, 25.45], [4.35, 6.16, 6.79], [-6.53, 7.58, 6.72], [2.18, 4.73, 6.71], [2.17, 3.08, 8.77], [-0.0, 4.63, 8.85], [0.0, 1.53, 8.85], [4.35, 6.16, 11.05], [-6.53, 7.7, 11.01], [2.18, 4.61, 11.01], [-6.53, 9.23, 13.21], [0.0, 4.62, 13.21], [0.0, 1.54, 13.21], [0.0, 0.0, 15.39], [-6.53, 7.69, 15.39], [2.18, 4.62, 15.39], [2.18, 3.08, 17.56], [0.0, 4.62, 17.56], [-0.0, 1.54, 17.56], [4.33, 6.16, 19.76], [-6.52, 7.66, 19.72], [2.18, 4.6, 19.75], [-6.5, 9.15, 21.88], [-0.08, 4.39, 21.73], [-0.14, 1.47, 21.97], [-8.69, 6.18, 24.18], [-6.39, 6.97, 23.29], [2.35, 4.67, 23.83], [-0.0, 6.16, 6.79], [2.18, 7.58, 6.72], [-2.18, 4.73, 6.71], [-2.18, 3.08, 8.77], [-4.35, 4.63, 8.85], [0.0, 7.68, 8.85], [-0.0, 6.16, 11.05], [-2.18, 1.55, 11.01], [-2.18, 4.61, 11.01], [-2.18, 3.08, 13.21], [-4.35, 4.62, 13.21], [-0.0, 7.69, 13.21], [0.0, 6.16, 15.39], [-2.18, 1.54, 15.39], [-2.18, 4.62, 15.39], [-2.18, 3.08, 17.56], [-4.35, 4.62, 17.56], [0.0, 7.69, 17.56], [-0.05, 6.13, 19.73], [2.11, 7.69, 19.83], [-2.23, 4.56, 19.79], [-2.28, 2.93, 22.1], [-4.25, 4.76, 22.07], [-0.2, 7.57, 22.02], [0.04, 5.55, 23.97], [1.55, 7.57, 24.3], [-2.53, 4.73, 24.54], [-0.24, 2.92, 43.69], [-3.49, 9.19, 43.69], [-6.22, 9.14, 42.47], [-2.99, 4.22, 42.4], [-0.75, 7.89, 42.4], [2.17, 7.66, 42.3], [-5.91, 4.46, 42.3], [-8.4, 6.06, 41.72], [-4.32, 5.34, 41.73], [0.58, 6.77, 41.73], [-1.17, 3.32, 42.25], [-2.57, 8.8, 42.25], [-3.41, 6.98, 42.1], [-0.33, 5.13, 42.1], [-5.91, 6.91, 41.06], [2.17, 5.21, 41.06], [0.3, 2.52, 41.13], [-4.03, 9.59, 41.13], [-4.21, 5.15, 39.9], [0.48, 6.96, 39.91], [-1.83, 3.46, 39.95], [-1.91, 8.65, 39.94], [-0.86, 0.74, 39.4], [-7.23, 5.22, 39.4], [-5.87, 6.69, 39.16], [2.14, 5.44, 39.16], [-0.34, 2.62, 39.21], [-3.39, 9.5, 39.21], [-1.86, 6.06, 38.84], [-4.32, 7.79, 38.88], [0.58, 4.33, 38.88], [-7.13, 7.85, 38.44], [-5.31, 10.42, 38.44], [-4.04, 2.98, 38.33], [1.65, 6.46, 37.5], [-5.4, 5.66, 37.49], [-1.05, 2.61, 37.43], [-2.69, 9.51, 37.42], [-8.4, 6.06, 36.56], [-0.95, 7.35, 36.46], [-2.79, 4.77, 36.46], [0.03, 4.75, 36.05], [-3.78, 7.37, 36.03], [-6.22, 9.13, 35.87], [-2.33, 8.53, 35.74], [-1.41, 3.58, 35.73], [0.82, 6.59, 35.77], [-4.56, 5.53, 35.77], [-5.2, 3.78, 35.5], [-2.9, 2.19, 35.5], [-3.74, 9.98, 35.0], [-0.01, 2.14, 35.0], [2.46, 5.66, 35.02], [-6.21, 6.45, 35.01], [-2.2, 8.28, 33.83], [-1.55, 3.84, 33.83], [0.33, 6.47, 33.82], [-4.07, 5.65, 33.81], [1.36, 3.79, 33.33], [-5.11, 8.33, 33.32], [-3.61, 9.72, 33.09], [-0.14, 2.4, 33.09], [1.97, 5.55, 33.07], [-5.71, 6.56, 33.07], [-4.04, 2.98, 32.97], [-6.53, 4.74, 32.78], [-1.58, 1.23, 32.79], [-4.97, 10.92, 32.36], [-7.48, 7.35, 32.36], [-1.87, 6.06, 32.27], [-0.53, 3.38, 31.41], [-3.22, 8.74, 31.41], [1.13, 5.69, 31.35], [-4.87, 6.44, 31.34], [-6.19, 9.1, 30.51], [-3.09, 4.25, 30.4], [-0.61, 7.85, 30.43], [-2.13, 1.68, 29.95], [-5.95, 4.27, 29.98], [-8.28, 6.01, 29.96], [-4.4, 5.39, 29.72], [0.69, 6.73, 29.73], [-1.16, 3.36, 29.59], [-2.55, 8.74, 29.59], [-3.01, 6.85, 29.45], [-0.66, 5.21, 29.42], [-5.93, 6.9, 28.95], [2.33, 5.24, 29.03], [0.36, 2.51, 28.91], [-4.1, 9.53, 28.96], [-4.37, 5.14, 27.84], [0.67, 6.94, 27.8], [-1.71, 3.37, 27.59], [-2.0, 8.74, 27.62], [3.24, 6.94, 26.7], [-7.28, 5.17, 27.21], [-5.89, 6.5, 27.14], [2.15, 5.49, 27.23], [-0.13, 2.64, 26.6], [-3.59, 9.5, 26.65], [-1.89, 6.05, 27.18], [-4.35, 7.63, 26.55], [0.59, 4.55, 26.55], [-7.15, 7.79, 26.48], [-5.38, 10.33, 26.6], [-3.98, 2.97, 26.08], [-0.47, 2.76, 24.86], [-3.2, 9.59, 24.9]], "relaxed_positions_A": [[-4.35, 6.16, 6.79], [-2.18, 7.58, 6.72], [-6.53, 4.73, 6.71], [-2.18, 9.23, 8.77], [-4.35, 10.78, 8.85], [-4.35, 7.68, 8.85], [-4.35, 6.16, 11.05], [-2.18, 7.7, 11.01], [-2.18, 10.77, 11.01], [-2.18, 9.23, 13.21], [-4.35, 10.77, 13.21], [-4.35, 7.69, 13.21], [-4.35, 6.16, 15.39], [-2.18, 7.69, 15.39], [-6.53, 4.62, 15.39], [-2.18, 9.23, 17.56], [-4.35, 10.77, 17.56], [-4.35, 7.69, 17.56], [-4.28, 6.19, 19.74], [-2.1, 7.78, 19.76], [-6.45, 4.65, 19.76], [-2.02, 9.49, 21.94], [-4.23, 10.78, 21.91], [-4.11, 7.97, 21.68], [-3.95, 6.81, 23.92], [-1.44, 7.44, 24.89], [-5.46, 5.39, 25.34], [4.35, 6.16, 6.79], [-6.53, 7.58, 6.72], [2.18, 4.73, 6.71], [2.17, 3.08, 8.77], [-0.0, 4.63, 8.85], [0.0, 1.53, 8.85], [4.35, 6.16, 11.05], [-6.53, 7.7, 11.01], [2.18, 4.61, 11.01], [-6.53, 9.23, 13.21], [0.0, 4.62, 13.21], [0.0, 1.54, 13.21], [0.0, 0.0, 15.39], [-6.53, 7.69, 15.39], [2.18, 4.62, 15.39], [2.18, 3.08, 17.56], [0.0, 4.62, 17.56], [0.0, 1.54, 17.56], [4.34, 6.15, 19.77], [-6.52, 7.67, 19.7], [2.18, 4.59, 19.76], [-6.51, 9.13, 21.87], [-0.1, 4.36, 21.71], [-0.13, 1.44, 21.97], [-8.57, 6.09, 24.15], [-6.34, 6.78, 23.04], [2.33, 4.76, 23.74], [-0.0, 6.16, 6.79], [2.18, 7.58, 6.72], [-2.18, 4.73, 6.71], [-2.18, 3.08, 8.77], [-4.35, 4.63, 8.85], [0.0, 7.68, 8.85], [-0.0, 6.16, 11.05], [-2.18, 1.55, 11.01], [-2.18, 4.61, 11.01], [-2.18, 3.08, 13.21], [-4.35, 4.62, 13.21], [0.0, 7.69, 13.21], [0.0, 6.16, 15.39], [-2.18, 1.54, 15.39], [-2.18, 4.62, 15.39], [-2.18, 3.08, 17.56], [-4.35, 4.62, 17.56], [0.0, 7.69, 17.56], [-0.04, 6.12, 19.72], [2.12, 7.68, 19.83], [-2.23, 4.57, 19.78], [-2.26, 2.86, 22.13], [-4.16, 4.75, 22.1], [-0.2, 7.55, 21.98], [-0.01, 5.57, 23.91], [1.45, 7.61, 24.3], [-2.55, 4.77, 24.69], [-0.24, 2.91, 43.62], [-3.49, 9.18, 43.63], [-6.22, 9.13, 42.41], [-2.99, 4.21, 42.34], [-0.75, 7.88, 42.33], [2.17, 7.65, 42.24], [-5.91, 4.45, 42.24], [-8.4, 6.05, 41.65], [-4.32, 5.33, 41.66], [0.58, 6.76, 41.66], [-1.17, 3.31, 42.18], [-2.57, 8.79, 42.18], [-3.41, 6.97, 42.03], [-0.33, 5.12, 42.04], [-5.91, 6.9, 40.99], [2.17, 5.2, 41.0], [0.3, 2.51, 41.06], [-4.03, 9.58, 41.07], [-4.21, 5.14, 39.84], [0.48, 6.95, 39.84], [-1.83, 3.45, 39.88], [-1.91, 8.64, 39.87], [-0.86, 0.73, 39.33], [-7.23, 5.21, 39.33], [-5.87, 6.68, 39.1], [2.14, 5.43, 39.1], [-0.34, 2.61, 39.14], [-3.39, 9.49, 39.14], [-1.87, 6.05, 38.77], [-4.32, 7.78, 38.81], [0.58, 4.32, 38.82], [-7.13, 7.84, 38.37], [-5.31, 10.41, 38.38], [-4.04, 2.97, 38.27], [1.65, 6.45, 37.43], [-5.4, 5.65, 37.42], [-1.05, 2.6, 37.37], [-2.7, 9.5, 37.36], [-8.4, 6.05, 36.49], [-0.95, 7.34, 36.4], [-2.79, 4.76, 36.4], [0.03, 4.74, 35.98], [-3.78, 7.36, 35.96], [-6.22, 9.12, 35.8], [-2.34, 8.52, 35.67], [-1.41, 3.58, 35.67], [0.82, 6.58, 35.7], [-4.56, 5.52, 35.7], [-5.2, 3.77, 35.43], [-2.9, 2.18, 35.44], [-3.74, 9.97, 34.93], [-0.01, 2.14, 34.94], [2.46, 5.65, 34.95], [-6.21, 6.44, 34.94], [-2.2, 8.27, 33.76], [-1.55, 3.83, 33.77], [0.33, 6.46, 33.75], [-4.07, 5.64, 33.75], [1.36, 3.78, 33.27], [-5.11, 8.32, 33.26], [-3.61, 9.71, 33.03], [-0.14, 2.39, 33.02], [1.97, 5.54, 33.0], [-5.71, 6.55, 33.0], [-4.04, 2.97, 32.9], [-6.53, 4.73, 32.71], [-1.58, 1.22, 32.72], [-4.97, 10.91, 32.29], [-7.48, 7.34, 32.29], [-1.87, 6.05, 32.2], [-0.53, 3.37, 31.35], [-3.22, 8.73, 31.34], [1.13, 5.68, 31.28], [-4.87, 6.43, 31.27], [-6.22, 9.11, 30.44], [-3.1, 4.25, 30.31], [-0.62, 7.84, 30.33], [-2.13, 1.68, 29.88], [-5.97, 4.28, 29.89], [-8.3, 5.99, 29.85], [-4.41, 5.4, 29.65], [0.68, 6.7, 29.65], [-1.17, 3.34, 29.52], [-2.55, 8.73, 29.53], [-3.02, 6.86, 29.37], [-0.66, 5.21, 29.35], [-5.95, 6.91, 28.88], [2.31, 5.23, 28.92], [0.35, 2.5, 28.83], [-4.11, 9.52, 28.89], [-4.41, 5.16, 27.74], [0.66, 6.94, 27.72], [-1.72, 3.37, 27.52], [-2.01, 8.75, 27.55], [3.24, 6.97, 26.62], [-7.31, 5.19, 27.15], [-5.94, 6.49, 27.08], [2.13, 5.51, 27.12], [-0.15, 2.65, 26.5], [-3.62, 9.46, 26.6], [-1.9, 6.05, 27.1], [-4.37, 7.65, 26.47], [0.58, 4.56, 26.45], [-7.17, 7.8, 26.39], [-5.38, 10.35, 26.51], [-4.06, 2.99, 26.08], [-0.46, 2.76, 24.75], [-3.2, 9.61, 24.86]], "largest_force_eV_per_A": 0.067}, "notes_on_the_results": {"warnings": ["BaNb₂O₆'s bare levels, and so the dipole, are those of its partly filled plane, and may be far from a real surface's. So may the line-up, where the crystals hardly bond.", "The joined cell has rearranged, moving an atom of F in BaF₂ by 1.8 Å, and another search could end elsewhere."]}, "run_times": ["structure search with the learned potential PET-MAD and D3 (189 atoms): 771 s on 16 vCPUs (AMD EPYC).", "r²SCAN+rVV10 potentials and edges of a bulk crystal in our DFT code, 2 runs (3 to 36 atoms): 10 to 14 s each on 16 vCPUs (AMD EPYC).", "HSE06 band edges of a bulk crystal in our DFT code (3 atoms): 6 s on 16 vCPUs (AMD EPYC).", "HSE06 band edges of a bulk crystal in our DFT code (36 atoms): 18 s on 60 vCPUs (AMD EPYC).", "r²SCAN+rVV10 relaxation of a slab in our DFT code, 3 runs (81 to 189 atoms): 76 to 980 s each on 16 vCPUs (Intel Xeon).", "r²SCAN+rVV10 single point of a slab in our DFT code, 3 runs (81 to 189 atoms): 45 to 336 s each on 16 vCPUs (AMD EPYC, Intel Xeon)."]}